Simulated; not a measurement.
{"formula": "Hf2Rh3Sn", "space_group": "P-3m1", "property": "plasma frequency and Fermi velocity", "method": {"name": "r²SCAN", "program": "The DFT code and BoltzTraP2 26.3.1", "known_error": "In our tests on 28 metals, its plasma frequencies missed the measured ones by 13% in the median and were mostly too high, most of all in the magnets Fe and FeSn, at 1.7 and 2.6 times the measured."}, "notes": ["BoltzTraP2 interpolated the bands from 231 irreducible k-points. The sums over the Fermi surface are at 300 K, without spin–orbit coupling. The plasma frequency is Drude's, unscreened. All electrons are taken to have one mean free path λ, which isn't calculated. Correlations that make electrons heavier are left out."], "structure": {"cell": {"a": 4.561, "c": 5.704}, "sites": [["Hf", "2d", "1/3", "2/3", 0.1803], ["Rh", "1a", 0, 0, 0], ["Rh", "2d", "1/3", "2/3", 0.711], ["Sn", "1b", 0, 0, 0.5]], "relaxed_in": "r²SCAN", "starting_structure": "a guess, made by putting other elements into another crystal's structure, and relaxing or resizing it with learned potentials"}, "values": {"plasma_frequency_eV": 3.81, "rms_fermi_velocity_1e5_m_per_s": 4.07, "resistivity_times_mean_free_path_1e-16_ohm_m2": 14.1, "lowest_plasma_frequency_eV": 3.7, "highest_plasma_frequency_eV": 4.02, "resistivity_times_mean_free_path_along_best_axis_1e-16_ohm_m2": 12.7, "resistivity_times_mean_free_path_along_worst_axis_1e-16_ohm_m2": 15.0}, "ground_state": {"method": "r²SCAN", "program": "dft", "energy_above_hull_meV_per_atom": 36, "magnetic_order": "none"}, "notes_on_the_results": {"notes": ["The plasma frequency is 3.70 eV in the ab plane and 4.02 along c, with a root mean square of 3.81. On their own k-mesh, these sums have 0.57 states per eV and atom at the Fermi level.", "The resistivity times λ is 15.0 × 10⁻¹⁶ Ω m² in the ab plane and 12.7 along c, with a harmonic mean of 14.1."]}, "run_times": {"this_property": ["r²SCAN single point with band energies, 2 runs (6 atoms, 525 k-points): 15 s (bands at 94 k-points) and 19 s (bands at 231 k-points) on 4 vCPUs (AMD EPYC).", "r²SCAN single point with band energies (6 atoms, 525 k-points, bands at 320 k-points): 11 s on 16 vCPUs (AMD EPYC).", "BoltzTraP2, band interpolation and Boltzmann transport, 2 runs (6 atoms, 3 bands): 3 s (94 irreducible k-points) and 3 s (231 irreducible k-points) on 4 vCPUs (AMD EPYC).", "Together these used 5.6 vCPU-minutes."]}}